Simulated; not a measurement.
{"series": "Thermal ALD on δ-Ni₂Si(100) with SiH3N(CH3)2", "what_changes": "the metal's precursor", "about": "These values are gathered from the members' own records, and the series may have further members that aren't given here. A pair of members is compared in the methods that have both. The methods disagree on it if two put it in opposite orders, each by more than any stated margin, and it's otherwise too close to tell if one is within that margin. Signs are counted likewise. A percentage is null where the mean size is within the margin. Agreement between methods doesn't show that they're right.", "quantities": [{"quantity": "the lowest temperature at which the film grows, limited or not, in K", "methods_and_checks": ["Our own mean-field simulations of thermal ALD on one face of the film, every 25 °C from 50 to 650 °C, with rate constants from plane-wave DFT: rev-vdW-DF2's structures and vibrations, and each functional's single points. Doses are 10 Pa of the precursor for 2 s and 100 Pa of each co-reactant for 10 s. optB88-vdW is close kin to rev-vdW-DF2, and RPBE has no dispersion, which can give a molecule a false barrier to landing. The model has only the film's own surface and buries free carbon only where a quantity says so, so it can miss the decomposition that ends a real window. It assumes that by-products never return, so that an uphill cycle can run, that a dose of Si or B limits itself, and that just one layer of a compound film can react in a cycle, and mixes freely. It also assumes that H and a co-reactant's own species don't crowd the precursor's, though in DFT's layers they do. Many windows rest on that, so a note gives rev-vdW-DF2's value with shared crowding where it differs. Each cycle has its own list of steps, whose choice can change a carbon-bearing precursor's growth hundreds of times, and decide whether there is any. A full layer can jam, since a step's products need their whole size in it, which can give a false lack of growth. Growth can be very sensitive to those sizes: making one residue 7% smaller cut one cycle's a hundredfold, and giving fragments that differ only in H their own sizes, in place of one, moved some onsets by over 200 K, in several functionals alike. Growth counts as the film's where it's near its composition, the precursor doesn't go on depositing with its residues, and no one foreign solid stays favoured, with over one atom a nm² of its foreign elements on the face, through all the doses (in unlimited growth, the precursor's) of the last cycle, or of most of the last ones where they swing. One usually is after some dose, so a real film may be impure. Growth doesn't count as self-limited where a longer dose of the precursor, or of a co-reactant with Al or Zn, was found to raise the deposit steeply, to several layers. All four functionals put every checked deposition from a halide, a carbonyl or RuO4 too far uphill, by about half of its enthalpy's mean size, so a lack of growth, or etching, may be false even where they agree. This model missed our pass mark against published processes (70% of each outcome right, and temperatures within 50 K, better than guessing their median and 75% in order). So did an earlier version, whose cases guided its changes. It ran at its own doses, on flat faces, and is fitted to no case, but wasn't built blind to any. Growth counted, self-limited or not, at any temperature that the paper tried, unless one foreign solid stayed favoured. The figures are rev-vdW-DF2's. Its new cases are too few for a pass. Of 6 processes that grew the metal, it grew it in 3, but all of those are just old cases with one more dose. In 6 that grew an oxide or a nitride, it grew no metal, but nothing else either. For 7 precursors, its temperatures of decomposition were a mean 219 K from the published ones (42% of the absolute temperature; +162 K with its sign), or 120 K (23%; +40 K) if their carbon can become graphite, against 85 K for guessing their median. Many of the published ones are only upper bounds, and one is disputed. On the old cases, which are no test of the changes, it grew the metal in 19 of the 24 that did (RPBE in 4, and rev-vdW-DF2 in 2 if every adsorbate crowds every other), and wrongly in 3 of the 11 that didn't. It was off by 78 K (16%; +58 K) in 18 lowest reported temperatures of growth, against 47 K for guessing, and by 267 K (50%; +255 K) in 8 of decomposition, or 126 K (24%; +37 K) with graphite, against 86 K. Temperatures outside 50 to 650 °C count as those ends, and without graphite 9 of the 15 precursors didn't decompose below 650 °C. Most of the processes that grew the metal burn the ligands of Ru, Rh or Ir, and none confirms the model's growth from a chloride, or of a silicide or an aluminide. The model also missed our pass mark on published processes for Co, Cu, Ni, Pt, W and four nitrides, with no silicide or aluminide among them. They were listed beforehand, but the model was then changed after runs on closely related cycles, and a few weren't calculated. In rev-vdW-DF2 it grew the metal in 13 of 15 that did (7 if every adsorbate crowds every other, and 4 in RPBE), though two of those were only a Cu precursor's own decomposition. The count stayed at 13 until more of nitrogen's steps were added, which made it 14, but that came after these results had been seen, so the gain is no test. It grew the metal in just 2 of 12 more that had been set aside as poorer tests. It grew a conducting nitride in 2 of 10 that did, and only from 450 °C. Of 28 that gave an oxide, another nitride or nothing, it wrongly grew the conductor in 11 (4 with that crowding), and nothing in 14. With O₂ or O₃ as the only co-reactant, all 12 processes of Co, Cu, Ni and W really gave oxides, but it gave the metal in 7. It was off by a mean 122 K (23% of the absolute temperature; +89 K with its sign) in 11 lowest reported temperatures of growth, most of all on the nitrides, against 79 K for guessing their median. In 11 temperatures of decomposition, many only bounds and none on Cu or Ni, it was off by 264 K (51%; +264 K), or 135 K (26%; +84 K) with graphite, against 66 K. Those figures count as 650 °C the 2 that didn't grow below that, and the 7 that didn't decompose (1 with graphite)."], "members": [{"member": "Ni(CH2CHCH2)2", "note": "None up to 923 K in rev-vdW-DF2, r²SCAN+rVV10 and optB88-vdW. With shared crowding, 323 K. The cycles already deposit from 523 K in RPBE (solid C), and only the favouring of that solid keeps this from counting. How much of it would form wasn't calculated. Any metal from the precursor by itself grows at this compound face's rates, though it would soon cover the face, so such growth may be false. As the precursor lands, a ligand already lets go of much of its hold on the metal, so its binding includes that, and its first barriers aren't those of the whole molecule. Whether a search finds such a form is partly chance, and can make similar precursors' binding differ by over 2 eV. The precursor's carbon has no sink in the model's main runs, so any that stays shuts the face, and limits the growth by assumption. A lack of deposition by the precursor alone, or a window's upper end, is therefore no sign that it's stable. In the other limit, if its carbon can also become graphite with no barrier, which may be too easy, the precursor alone first goes on depositing at 125 °C in rev-vdW-DF2. Only bare C atoms and chains become graphite, so any other fragments can jam the face, and delay that by over 100 K. Growth counts as self-limited at 150 to 175 °C in optB88-vdW, though it's unlimited at a lower temperature. Only thresholds tell the two apart, so it may still rise in step with the dose. Growth counts as self-limited at 175 °C in rev-vdW-DF2, but may not be saturated, since at up to 100 K less the deposit rises steeply with a longer dose. In rev-vdW-DF2 at 175 to 275 °C a dose converts or removes nearly all of the main solid in the one layer within reach, so with a deeper reach it might go on. Near or below the simulated amounts of Si*, DFT's layers rebuild the face or react, so their saturation is unsure, and a real face may go on reacting.", "RPBE": 698.0}, {"member": "Ni(CH2CHCH2)Cp", "note": "None up to 923 K in rev-vdW-DF2, r²SCAN+rVV10, optB88-vdW and RPBE. Any metal from the precursor by itself grows at this compound face's rates, though it would soon cover the face, so such growth may be false. As the precursor lands, a ligand already lets go of much of its hold on the metal, so its binding includes that, and its first barriers aren't those of the whole molecule. Whether a search finds such a form is partly chance, and can make similar precursors' binding differ by over 2 eV. The precursor's carbon has no sink in the model's main runs, so any that stays shuts the face, and limits the growth by assumption. A lack of deposition by the precursor alone, or a window's upper end, is therefore no sign that it's stable. In the other limit, if its carbon can also become graphite with no barrier, which may be too easy, the precursor alone first goes on depositing at 475 °C in rev-vdW-DF2. Only bare C atoms and chains become graphite, so any other fragments can jam the face, and delay that by over 100 K. Near or below the simulated amounts of Si*, DFT's layers rebuild the face or react, so their saturation is unsure, and a real face may go on reacting."}, {"member": "Ni(CO)4", "note": "None up to 923 K in rev-vdW-DF2, r²SCAN+rVV10 and optB88-vdW. The cycles already deposit from 398 K in RPBE (solid C), and only the favouring of that solid keeps this from counting. How much of it would form wasn't calculated. Any metal from the precursor by itself grows at this compound face's rates, though it would soon cover the face, so such growth may be false. The precursor's carbon has no sink in the model's main runs, so any that stays shuts the face, and limits the growth by assumption. A lack of deposition by the precursor alone, or a window's upper end, is therefore no sign that it's stable. In the other limit, if its carbon can also become graphite with no barrier, which may be too easy, the precursor alone first goes on depositing at 50 °C in rev-vdW-DF2. Only bare C atoms and chains become graphite, so any other fragments can jam the face, and delay that by over 100 K. Near or below the simulated amounts of Si*, DFT's layers rebuild the face or react, so their saturation is unsure, and a real face may go on reacting.", "RPBE": 798.0}, {"member": "Ni(EtCp)2", "note": "None up to 923 K in rev-vdW-DF2, r²SCAN+rVV10, optB88-vdW and RPBE. Any metal from the precursor by itself grows at this compound face's rates, though it would soon cover the face, so such growth may be false. The precursor's carbon has no sink in the model's main runs, so any that stays shuts the face, and limits the growth by assumption. A lack of deposition by the precursor alone, or a window's upper end, is therefore no sign that it's stable. In the other limit, if its carbon can also become graphite with no barrier, which may be too easy, the precursor alone first goes on depositing at 225 °C in rev-vdW-DF2. Only bare C atoms and chains become graphite, so any other fragments can jam the face, and delay that by over 100 K. Near or below the simulated amounts of Si*, DFT's layers rebuild the face or react, so their saturation is unsure, and a real face may go on reacting."}, {"member": "Ni(Me-amd)2", "note": "None up to 923 K in rev-vdW-DF2, r²SCAN+rVV10 and optB88-vdW. With shared crowding, 323 K. Any metal from the precursor by itself grows at this compound face's rates, though it would soon cover the face, so such growth may be false. As the precursor lands, a ligand already lets go of much of its hold on the metal, so its binding includes that, and its first barriers aren't those of the whole molecule. Whether a search finds such a form is partly chance, and can make similar precursors' binding differ by over 2 eV. The precursor's carbon has no sink in the model's main runs, so any that stays shuts the face, and limits the growth by assumption. A lack of deposition by the precursor alone, or a window's upper end, is therefore no sign that it's stable. In the other limit, if its carbon can also become graphite with no barrier, which may be too easy, the precursor alone first goes on depositing at 50 °C in rev-vdW-DF2. Only bare C atoms and chains become graphite, so any other fragments can jam the face, and delay that by over 100 K. In rev-vdW-DF2 at 125 to 150 °C a dose converts or removes nearly all of the main solid in the one layer within reach, so with a deeper reach it might go on. Near or below the simulated amounts of Si*, DFT's layers rebuild the face or react, so their saturation is unsure, and a real face may go on reacting.", "RPBE": 573.0}, {"member": "Ni(PF3)4", "note": "None up to 923 K in rev-vdW-DF2, r²SCAN+rVV10, optB88-vdW and RPBE. Any metal from the precursor by itself grows at this compound face's rates, though it would soon cover the face, so such growth may be false. At 150 and 225 to 250 °C in optB88-vdW the cycles don't settle, but swing, and their mean is given. Such swings need the model's uniform layer, and may not be real. Near or below the simulated amounts of Si*, DFT's layers rebuild the face or react, so their saturation is unsure, and a real face may go on reacting."}, {"member": "Ni(dmap)2", "note": "None up to 923 K in rev-vdW-DF2, r²SCAN+rVV10, optB88-vdW and RPBE. Any metal from the precursor by itself grows at this compound face's rates, though it would soon cover the face, so such growth may be false. The precursor's carbon has no sink in the model's main runs, so any that stays shuts the face, and limits the growth by assumption. A lack of deposition by the precursor alone, or a window's upper end, is therefore no sign that it's stable. In the other limit, if its carbon can also become graphite with no barrier, which may be too easy, the precursor alone first goes on depositing at 425 °C in rev-vdW-DF2. Only bare C atoms and chains become graphite, so any other fragments can jam the face, and delay that by over 100 K. Near or below the simulated amounts of Si*, DFT's layers rebuild the face or react, so their saturation is unsure, and a real face may go on reacting."}, {"member": "Ni(iPr-amd)2", "note": "None up to 923 K in rev-vdW-DF2, r²SCAN+rVV10, optB88-vdW and RPBE. Any metal from the precursor by itself grows at this compound face's rates, though it would soon cover the face, so such growth may be false. The precursor's carbon has no sink in the model's main runs, so any that stays shuts the face, and limits the growth by assumption. A lack of deposition by the precursor alone, or a window's upper end, is therefore no sign that it's stable. In the other limit, if its carbon can also become graphite with no barrier, which may be too easy, the precursor alone first goes on depositing at 200 °C in rev-vdW-DF2. Only bare C atoms and chains become graphite, so any other fragments can jam the face, and delay that by over 100 K. At 200 °C in r²SCAN+rVV10; 275 °C in optB88-vdW the cycles don't settle, but swing, and their mean is given. Such swings need the model's uniform layer, and may not be real. In rev-vdW-DF2 at 225 to 300 °C a dose converts or removes nearly all of the main solid in the one layer within reach, so with a deeper reach it might go on. Near or below the simulated amounts of Si*, DFT's layers rebuild the face or react, so their saturation is unsure, and a real face may go on reacting."}, {"member": "Ni(iPr-dad)2", "note": "None up to 923 K in rev-vdW-DF2, r²SCAN+rVV10, optB88-vdW and RPBE. Any metal from the precursor by itself grows at this compound face's rates, though it would soon cover the face, so such growth may be false. At 250 to 275 °C in optB88-vdW the deposit rises in step with the precursor's dose, though the precursor alone deposits almost nothing. That run has only the shared steps, and may crowd the precursor's own O, N or Si differently, so either result may be false. The precursor's carbon has no sink in the model's main runs, so any that stays shuts the face, and limits the growth by assumption. A lack of deposition by the precursor alone, or a window's upper end, is therefore no sign that it's stable. In the other limit, if its carbon can also become graphite with no barrier, which may be too easy, the precursor alone first goes on depositing at 225 °C in rev-vdW-DF2. Only bare C atoms and chains become graphite, so any other fragments can jam the face, and delay that by over 100 K. Growth counts as self-limited at 325 to 650 °C in r²SCAN+rVV10, though it's unlimited at a lower temperature. Only thresholds tell the two apart, so it may still rise in step with the dose. At 225 to 275 °C in optB88-vdW the cycles don't settle, but swing, and their mean is given. Such swings need the model's uniform layer, and may not be real. Near or below the simulated amounts of Si*, DFT's layers rebuild the face or react, so their saturation is unsure, and a real face may go on reacting."}, {"member": "Ni(tmeda)Cl2", "note": "None up to 923 K in rev-vdW-DF2, r²SCAN+rVV10, optB88-vdW and RPBE. With shared crowding, 323 K. The cycles already deposit from 323 K in RPBE (solid C), and only the favouring of that solid keeps this from counting. How much of it would form wasn't calculated. Any metal from the precursor by itself grows at this compound face's rates, though it would soon cover the face, so such growth may be false. The precursor's carbon has no sink in the model's main runs, so any that stays shuts the face, and limits the growth by assumption. A lack of deposition by the precursor alone, or a window's upper end, is therefore no sign that it's stable. In the other limit, if its carbon can also become graphite with no barrier, which may be too easy, the precursor alone first goes on depositing at 350 °C in rev-vdW-DF2. Only bare C atoms and chains become graphite, so any other fragments can jam the face, and delay that by over 100 K. NiCl2 leaves as fast as its vapour pressure in the model allows at 350 to 375 °C in r²SCAN+rVV10. That rate is an upper bound, and the pressure can be several powers of ten off, so any etching, onset or end of growth there is unsure. Each functional takes free Ni(tmeda)Cl2 at its own lowest spin, with 0 unpaired electrons in rev-vdW-DF2, but 2 in r²SCAN+rVV10 and 2 in RPBE. On the face they all began from rev-vdW-DF2's spin, so one that favours another may bind it too weakly, by up to several tenths of an eV. In rev-vdW-DF2 at 150 to 400 °C a dose converts or removes nearly all of the main solid in the one layer within reach, so with a deeper reach it might go on. Near or below the simulated amounts of Si*, DFT's layers rebuild the face or react, so their saturation is unsure, and a real face may go on reacting."}, {"member": "NiCl2", "note": "None up to 923 K in rev-vdW-DF2, r²SCAN+rVV10, optB88-vdW and RPBE. For this halide the functionals may err downhill. rev-vdW-DF2's enthalpy of NiCl2(g) → Ni(s) + Cl2(g) at 25 °C is 0.29 eV, 63% under CCSD(T)'s 0.78 (which uses the metal's measured sublimation), and optB88-vdW's is near it. So their growth, above all by the precursor alone, may be false or begin too cold. Any metal from the precursor by itself grows at this compound face's rates, though it would soon cover the face, so such growth may be false. In rev-vdW-DF2 NiCl2's dose is over 10,000 times its vapour pressure at 50 to 275 °C, so it would probably just condense there. The model doesn't let it, so any growth there may be false. Growth counts as self-limited at 400 to 650 °C in RPBE, though it's unlimited at a lower temperature. Only thresholds tell the two apart, so it may still rise in step with the dose. In rev-vdW-DF2 at 50 to 400 °C a dose converts or removes nearly all of the main solid in the one layer within reach, so with a deeper reach it might go on. Near or below the simulated amounts of Si*, DFT's layers rebuild the face or react, so their saturation is unsure, and a real face may go on reacting."}, {"member": "NiCp(NO)", "note": "None up to 923 K in rev-vdW-DF2, r²SCAN+rVV10, optB88-vdW and RPBE. As the precursor lands, a ligand already lets go of much of its hold on the metal, so its binding includes that, and its first barriers aren't those of the whole molecule. Whether a search finds such a form is partly chance, and can make similar precursors' binding differ by over 2 eV. The precursor's carbon has no sink in the model's main runs, so any that stays shuts the face, and limits the growth by assumption. A lack of deposition by the precursor alone, or a window's upper end, is therefore no sign that it's stable. In the other limit, if its carbon can also become graphite with no barrier, which may be too easy, the precursor alone first goes on depositing at 475 °C in rev-vdW-DF2. Only bare C atoms and chains become graphite, so any other fragments can jam the face, and delay that by over 100 K. Near or below the simulated amounts of Si*, DFT's layers rebuild the face or react, so their saturation is unsure, and a real face may go on reacting."}, {"member": "NiCp2", "note": "None up to 923 K in rev-vdW-DF2, r²SCAN+rVV10, optB88-vdW and RPBE. The precursor's carbon has no sink in the model's main runs, so any that stays shuts the face, and limits the growth by assumption. A lack of deposition by the precursor alone, or a window's upper end, is therefore no sign that it's stable. In the other limit, if its carbon can also become graphite with no barrier, which may be too easy, the precursor alone first goes on depositing at 450 °C in rev-vdW-DF2. Only bare C atoms and chains become graphite, so any other fragments can jam the face, and delay that by over 100 K. Near or below the simulated amounts of Si*, DFT's layers rebuild the face or react, so their saturation is unsure, and a real face may go on reacting."}]}, {"quantity": "the lowest temperature at which the precursor by itself goes on depositing its metal, or a carbide, nitride, oxide or phosphide of it, in K", "methods_and_checks": ["Our own mean-field simulations of thermal ALD on one face of the film, every 25 °C from 50 to 650 °C, with rate constants from plane-wave DFT: rev-vdW-DF2's structures and vibrations, and each functional's single points. Doses are 10 Pa of the precursor for 2 s and 100 Pa of each co-reactant for 10 s. optB88-vdW is close kin to rev-vdW-DF2, and RPBE has no dispersion, which can give a molecule a false barrier to landing. The model has only the film's own surface and buries free carbon only where a quantity says so, so it can miss the decomposition that ends a real window. It assumes that by-products never return, so that an uphill cycle can run, that a dose of Si or B limits itself, and that just one layer of a compound film can react in a cycle, and mixes freely. It also assumes that H and a co-reactant's own species don't crowd the precursor's, though in DFT's layers they do. Many windows rest on that, so a note gives rev-vdW-DF2's value with shared crowding where it differs. Each cycle has its own list of steps, whose choice can change a carbon-bearing precursor's growth hundreds of times, and decide whether there is any. A full layer can jam, since a step's products need their whole size in it, which can give a false lack of growth. Growth can be very sensitive to those sizes: making one residue 7% smaller cut one cycle's a hundredfold, and giving fragments that differ only in H their own sizes, in place of one, moved some onsets by over 200 K, in several functionals alike. Growth counts as the film's where it's near its composition, the precursor doesn't go on depositing with its residues, and no one foreign solid stays favoured, with over one atom a nm² of its foreign elements on the face, through all the doses (in unlimited growth, the precursor's) of the last cycle, or of most of the last ones where they swing. One usually is after some dose, so a real film may be impure. Growth doesn't count as self-limited where a longer dose of the precursor, or of a co-reactant with Al or Zn, was found to raise the deposit steeply, to several layers. All four functionals put every checked deposition from a halide, a carbonyl or RuO4 too far uphill, by about half of its enthalpy's mean size, so a lack of growth, or etching, may be false even where they agree. This model missed our pass mark against published processes (70% of each outcome right, and temperatures within 50 K, better than guessing their median and 75% in order). So did an earlier version, whose cases guided its changes. It ran at its own doses, on flat faces, and is fitted to no case, but wasn't built blind to any. Growth counted, self-limited or not, at any temperature that the paper tried, unless one foreign solid stayed favoured. The figures are rev-vdW-DF2's. Its new cases are too few for a pass. Of 6 processes that grew the metal, it grew it in 3, but all of those are just old cases with one more dose. In 6 that grew an oxide or a nitride, it grew no metal, but nothing else either. For 7 precursors, its temperatures of decomposition were a mean 219 K from the published ones (42% of the absolute temperature; +162 K with its sign), or 120 K (23%; +40 K) if their carbon can become graphite, against 85 K for guessing their median. Many of the published ones are only upper bounds, and one is disputed. On the old cases, which are no test of the changes, it grew the metal in 19 of the 24 that did (RPBE in 4, and rev-vdW-DF2 in 2 if every adsorbate crowds every other), and wrongly in 3 of the 11 that didn't. It was off by 78 K (16%; +58 K) in 18 lowest reported temperatures of growth, against 47 K for guessing, and by 267 K (50%; +255 K) in 8 of decomposition, or 126 K (24%; +37 K) with graphite, against 86 K. Temperatures outside 50 to 650 °C count as those ends, and without graphite 9 of the 15 precursors didn't decompose below 650 °C. Most of the processes that grew the metal burn the ligands of Ru, Rh or Ir, and none confirms the model's growth from a chloride, or of a silicide or an aluminide. The model also missed our pass mark on published processes for Co, Cu, Ni, Pt, W and four nitrides, with no silicide or aluminide among them. They were listed beforehand, but the model was then changed after runs on closely related cycles, and a few weren't calculated. In rev-vdW-DF2 it grew the metal in 13 of 15 that did (7 if every adsorbate crowds every other, and 4 in RPBE), though two of those were only a Cu precursor's own decomposition. The count stayed at 13 until more of nitrogen's steps were added, which made it 14, but that came after these results had been seen, so the gain is no test. It grew the metal in just 2 of 12 more that had been set aside as poorer tests. It grew a conducting nitride in 2 of 10 that did, and only from 450 °C. Of 28 that gave an oxide, another nitride or nothing, it wrongly grew the conductor in 11 (4 with that crowding), and nothing in 14. With O₂ or O₃ as the only co-reactant, all 12 processes of Co, Cu, Ni and W really gave oxides, but it gave the metal in 7. It was off by a mean 122 K (23% of the absolute temperature; +89 K with its sign) in 11 lowest reported temperatures of growth, most of all on the nitrides, against 79 K for guessing their median. In 11 temperatures of decomposition, many only bounds and none on Cu or Ni, it was off by 264 K (51%; +264 K), or 135 K (26%; +84 K) with graphite, against 66 K. Those figures count as 650 °C the 2 that didn't grow below that, and the 7 that didn't decompose (1 with graphite)."], "members": [{"member": "Ni(CH2CHCH2)2", "note": "With shared crowding, 323 K. Any metal from the precursor by itself grows at this compound face's rates, though it would soon cover the face, so such growth may be false. As the precursor lands, a ligand already lets go of much of its hold on the metal, so its binding includes that, and its first barriers aren't those of the whole molecule. Whether a search finds such a form is partly chance, and can make similar precursors' binding differ by over 2 eV. The precursor's carbon has no sink in the model's main runs, so any that stays shuts the face, and limits the growth by assumption. A lack of deposition by the precursor alone, or a window's upper end, is therefore no sign that it's stable. In the other limit, if its carbon can also become graphite with no barrier, which may be too easy, the precursor alone first goes on depositing at 125 °C in rev-vdW-DF2. Only bare C atoms and chains become graphite, so any other fragments can jam the face, and delay that by over 100 K.", "rev-vdW-DF2": 398.0, "r²SCAN+rVV10": 423.0, "optB88-vdW": 398.0, "RPBE": 373.0}, {"member": "Ni(CH2CHCH2)Cp", "note": "No temperature can be given in rev-vdW-DF2, optB88-vdW and RPBE. With shared crowding, 673 K. Any metal from the precursor by itself grows at this compound face's rates, though it would soon cover the face, so such growth may be false. As the precursor lands, a ligand already lets go of much of its hold on the metal, so its binding includes that, and its first barriers aren't those of the whole molecule. Whether a search finds such a form is partly chance, and can make similar precursors' binding differ by over 2 eV. The precursor's carbon has no sink in the model's main runs, so any that stays shuts the face, and limits the growth by assumption. A lack of deposition by the precursor alone, or a window's upper end, is therefore no sign that it's stable. In the other limit, if its carbon can also become graphite with no barrier, which may be too easy, the precursor alone first goes on depositing at 475 °C in rev-vdW-DF2. Only bare C atoms and chains become graphite, so any other fragments can jam the face, and delay that by over 100 K.", "r²SCAN+rVV10": 873.0}, {"member": "Ni(CO)4", "note": "Perhaps lower in rev-vdW-DF2, r²SCAN+rVV10, optB88-vdW and RPBE. Any metal from the precursor by itself grows at this compound face's rates, though it would soon cover the face, so such growth may be false. The precursor's carbon has no sink in the model's main runs, so any that stays shuts the face, and limits the growth by assumption. A lack of deposition by the precursor alone, or a window's upper end, is therefore no sign that it's stable. In the other limit, if its carbon can also become graphite with no barrier, which may be too easy, the precursor alone first goes on depositing at 50 °C in rev-vdW-DF2. Only bare C atoms and chains become graphite, so any other fragments can jam the face, and delay that by over 100 K.", "rev-vdW-DF2": 323.0, "r²SCAN+rVV10": 323.0, "optB88-vdW": 323.0, "RPBE": 323.0}, {"member": "Ni(EtCp)2", "note": "No temperature can be given in r²SCAN+rVV10 and RPBE. Any metal from the precursor by itself grows at this compound face's rates, though it would soon cover the face, so such growth may be false. The precursor's carbon has no sink in the model's main runs, so any that stays shuts the face, and limits the growth by assumption. A lack of deposition by the precursor alone, or a window's upper end, is therefore no sign that it's stable. In the other limit, if its carbon can also become graphite with no barrier, which may be too easy, the precursor alone first goes on depositing at 225 °C in rev-vdW-DF2. Only bare C atoms and chains become graphite, so any other fragments can jam the face, and delay that by over 100 K.", "rev-vdW-DF2": 498.0, "optB88-vdW": 498.0}, {"member": "Ni(Me-amd)2", "note": "Perhaps lower in rev-vdW-DF2, r²SCAN+rVV10, optB88-vdW and RPBE. Any metal from the precursor by itself grows at this compound face's rates, though it would soon cover the face, so such growth may be false. As the precursor lands, a ligand already lets go of much of its hold on the metal, so its binding includes that, and its first barriers aren't those of the whole molecule. Whether a search finds such a form is partly chance, and can make similar precursors' binding differ by over 2 eV. The precursor's carbon has no sink in the model's main runs, so any that stays shuts the face, and limits the growth by assumption. A lack of deposition by the precursor alone, or a window's upper end, is therefore no sign that it's stable. In the other limit, if its carbon can also become graphite with no barrier, which may be too easy, the precursor alone first goes on depositing at 50 °C in rev-vdW-DF2. Only bare C atoms and chains become graphite, so any other fragments can jam the face, and delay that by over 100 K.", "rev-vdW-DF2": 323.0, "r²SCAN+rVV10": 323.0, "optB88-vdW": 323.0, "RPBE": 323.0}, {"member": "Ni(PF3)4", "note": "None up to 923 K in RPBE. Perhaps lower in r²SCAN+rVV10. Any metal from the precursor by itself grows at this compound face's rates, though it would soon cover the face, so such growth may be false.", "rev-vdW-DF2": 348.0, "r²SCAN+rVV10": 323.0, "optB88-vdW": 348.0}, {"member": "Ni(dmap)2", "note": "No temperature can be given in RPBE. With shared crowding, 323 K. Any metal from the precursor by itself grows at this compound face's rates, though it would soon cover the face, so such growth may be false. The precursor's carbon has no sink in the model's main runs, so any that stays shuts the face, and limits the growth by assumption. A lack of deposition by the precursor alone, or a window's upper end, is therefore no sign that it's stable. In the other limit, if its carbon can also become graphite with no barrier, which may be too easy, the precursor alone first goes on depositing at 425 °C in rev-vdW-DF2. Only bare C atoms and chains become graphite, so any other fragments can jam the face, and delay that by over 100 K.", "rev-vdW-DF2": 698.0, "r²SCAN+rVV10": 748.0, "optB88-vdW": 723.0}, {"member": "Ni(iPr-amd)2", "note": "No temperature can be given in RPBE. Perhaps lower in optB88-vdW. With shared crowding, 323 K. Any metal from the precursor by itself grows at this compound face's rates, though it would soon cover the face, so such growth may be false. The precursor's carbon has no sink in the model's main runs, so any that stays shuts the face, and limits the growth by assumption. A lack of deposition by the precursor alone, or a window's upper end, is therefore no sign that it's stable. In the other limit, if its carbon can also become graphite with no barrier, which may be too easy, the precursor alone first goes on depositing at 200 °C in rev-vdW-DF2. Only bare C atoms and chains become graphite, so any other fragments can jam the face, and delay that by over 100 K.", "rev-vdW-DF2": 473.0, "r²SCAN+rVV10": 548.0, "optB88-vdW": 323.0}, {"member": "Ni(iPr-dad)2", "note": "No temperature can be given in RPBE. With shared crowding, 523 K. Any metal from the precursor by itself grows at this compound face's rates, though it would soon cover the face, so such growth may be false. At 250 to 275 °C in optB88-vdW the deposit rises in step with the precursor's dose, though the precursor alone deposits almost nothing. That run has only the shared steps, and may crowd the precursor's own O, N or Si differently, so either result may be false. The precursor's carbon has no sink in the model's main runs, so any that stays shuts the face, and limits the growth by assumption. A lack of deposition by the precursor alone, or a window's upper end, is therefore no sign that it's stable. In the other limit, if its carbon can also become graphite with no barrier, which may be too easy, the precursor alone first goes on depositing at 225 °C in rev-vdW-DF2. Only bare C atoms and chains become graphite, so any other fragments can jam the face, and delay that by over 100 K.", "rev-vdW-DF2": 498.0, "r²SCAN+rVV10": 548.0, "optB88-vdW": 473.0}, {"member": "Ni(tmeda)Cl2", "note": "With shared crowding, 673 K. Any metal from the precursor by itself grows at this compound face's rates, though it would soon cover the face, so such growth may be false. The precursor's carbon has no sink in the model's main runs, so any that stays shuts the face, and limits the growth by assumption. A lack of deposition by the precursor alone, or a window's upper end, is therefore no sign that it's stable. In the other limit, if its carbon can also become graphite with no barrier, which may be too easy, the precursor alone first goes on depositing at 350 °C in rev-vdW-DF2. Only bare C atoms and chains become graphite, so any other fragments can jam the face, and delay that by over 100 K. NiCl2 leaves as fast as its vapour pressure in the model allows at 350 to 375 °C in r²SCAN+rVV10. That rate is an upper bound, and the pressure can be several powers of ten off, so any etching, onset or end of growth there is unsure. Each functional takes free Ni(tmeda)Cl2 at its own lowest spin, with 0 unpaired electrons in rev-vdW-DF2, but 2 in r²SCAN+rVV10 and 2 in RPBE. On the face they all began from rev-vdW-DF2's spin, so one that favours another may bind it too weakly, by up to several tenths of an eV.", "rev-vdW-DF2": 623.0, "r²SCAN+rVV10": 723.0, "optB88-vdW": 673.0, "RPBE": 848.0}, {"member": "NiCl2", "note": "For this halide the functionals may err downhill. rev-vdW-DF2's enthalpy of NiCl2(g) → Ni(s) + Cl2(g) at 25 °C is 0.29 eV, 63% under CCSD(T)'s 0.78 (which uses the metal's measured sublimation), and optB88-vdW's is near it. So their growth, above all by the precursor alone, may be false or begin too cold. Any metal from the precursor by itself grows at this compound face's rates, though it would soon cover the face, so such growth may be false. In rev-vdW-DF2 NiCl2's dose is over 10,000 times its vapour pressure at 50 to 275 °C, so it would probably just condense there. The model doesn't let it, so any growth there may be false.", "rev-vdW-DF2": 448.0, "r²SCAN+rVV10": 923.0, "optB88-vdW": 498.0, "RPBE": 898.0}, {"member": "NiCp(NO)", "note": "No temperature can be given in rev-vdW-DF2, r²SCAN+rVV10, optB88-vdW and RPBE. With shared crowding, 798 K. As the precursor lands, a ligand already lets go of much of its hold on the metal, so its binding includes that, and its first barriers aren't those of the whole molecule. Whether a search finds such a form is partly chance, and can make similar precursors' binding differ by over 2 eV. The precursor's carbon has no sink in the model's main runs, so any that stays shuts the face, and limits the growth by assumption. A lack of deposition by the precursor alone, or a window's upper end, is therefore no sign that it's stable. In the other limit, if its carbon can also become graphite with no barrier, which may be too easy, the precursor alone first goes on depositing at 475 °C in rev-vdW-DF2. Only bare C atoms and chains become graphite, so any other fragments can jam the face, and delay that by over 100 K."}, {"member": "NiCp2", "note": "No temperature can be given in rev-vdW-DF2, r²SCAN+rVV10, optB88-vdW and RPBE. With shared crowding, 798 K. The precursor's carbon has no sink in the model's main runs, so any that stays shuts the face, and limits the growth by assumption. A lack of deposition by the precursor alone, or a window's upper end, is therefore no sign that it's stable. In the other limit, if its carbon can also become graphite with no barrier, which may be too easy, the precursor alone first goes on depositing at 450 °C in rev-vdW-DF2. Only bare C atoms and chains become graphite, so any other fragments can jam the face, and delay that by over 100 K."}], "agreement": {"margin": 25.0, "all methods but RPBE": {"on_each_member's_sign": {"agree": 10, "disagree": 0}, "on_each_pair's_order": {"agree": 29, "disagree": 4, "too_close_to_tell": 12}}, "all methods": {"on_each_member's_sign": {"agree": 10, "disagree": 0}, "on_each_pair's_order": {"agree": 29, "disagree": 4, "too_close_to_tell": 12}}, "r²SCAN+rVV10 against rev-vdW-DF2": {"on_each_member's_sign": {"agree": 9, "disagree": 0}, "on_each_pair's_order": {"agree": 27, "disagree": 3, "too_close_to_tell": 6}, "mean_difference": 83.3, "mean_absolute_difference_as_percent_of_the_mean_size": 19.4, "mean_absolute_difference_in_changes_between_members_as_percent_of_their_mean_size": 89.2}, "optB88-vdW against rev-vdW-DF2": {"on_each_member's_sign": {"agree": 10, "disagree": 0}, "on_each_pair's_order": {"agree": 32, "disagree": 1, "too_close_to_tell": 12}, "mean_difference": -5.0, "mean_absolute_difference_as_percent_of_the_mean_size": 6.5, "mean_absolute_difference_in_changes_between_members_as_percent_of_their_mean_size": 37.4}, "RPBE against rev-vdW-DF2": {"on_each_member's_sign": {"agree": 5, "disagree": 0}, "on_each_pair's_order": {"agree": 8, "disagree": 1, "too_close_to_tell": 1}, "mean_difference": 130.0, "mean_absolute_difference_as_percent_of_the_mean_size": 33.1, "mean_absolute_difference_in_changes_between_members_as_percent_of_their_mean_size": 162.1}}}, {"quantity": "the lowest temperature at which one dose of the precursor by itself leaves a C atom a nm² in broken ligands, in K", "methods_and_checks": ["Our own mean-field simulations of thermal ALD on one face of the film, every 25 °C from 50 to 650 °C, with rate constants from plane-wave DFT: rev-vdW-DF2's structures and vibrations, and each functional's single points. Doses are 10 Pa of the precursor for 2 s and 100 Pa of each co-reactant for 10 s. optB88-vdW is close kin to rev-vdW-DF2, and RPBE has no dispersion, which can give a molecule a false barrier to landing. The model has only the film's own surface and buries free carbon only where a quantity says so, so it can miss the decomposition that ends a real window. It assumes that by-products never return, so that an uphill cycle can run, that a dose of Si or B limits itself, and that just one layer of a compound film can react in a cycle, and mixes freely. It also assumes that H and a co-reactant's own species don't crowd the precursor's, though in DFT's layers they do. Many windows rest on that, so a note gives rev-vdW-DF2's value with shared crowding where it differs. Each cycle has its own list of steps, whose choice can change a carbon-bearing precursor's growth hundreds of times, and decide whether there is any. A full layer can jam, since a step's products need their whole size in it, which can give a false lack of growth. Growth can be very sensitive to those sizes: making one residue 7% smaller cut one cycle's a hundredfold, and giving fragments that differ only in H their own sizes, in place of one, moved some onsets by over 200 K, in several functionals alike. Growth counts as the film's where it's near its composition, the precursor doesn't go on depositing with its residues, and no one foreign solid stays favoured, with over one atom a nm² of its foreign elements on the face, through all the doses (in unlimited growth, the precursor's) of the last cycle, or of most of the last ones where they swing. One usually is after some dose, so a real film may be impure. Growth doesn't count as self-limited where a longer dose of the precursor, or of a co-reactant with Al or Zn, was found to raise the deposit steeply, to several layers. All four functionals put every checked deposition from a halide, a carbonyl or RuO4 too far uphill, by about half of its enthalpy's mean size, so a lack of growth, or etching, may be false even where they agree. This model missed our pass mark against published processes (70% of each outcome right, and temperatures within 50 K, better than guessing their median and 75% in order). So did an earlier version, whose cases guided its changes. It ran at its own doses, on flat faces, and is fitted to no case, but wasn't built blind to any. Growth counted, self-limited or not, at any temperature that the paper tried, unless one foreign solid stayed favoured. The figures are rev-vdW-DF2's. Its new cases are too few for a pass. Of 6 processes that grew the metal, it grew it in 3, but all of those are just old cases with one more dose. In 6 that grew an oxide or a nitride, it grew no metal, but nothing else either. For 7 precursors, its temperatures of decomposition were a mean 219 K from the published ones (42% of the absolute temperature; +162 K with its sign), or 120 K (23%; +40 K) if their carbon can become graphite, against 85 K for guessing their median. Many of the published ones are only upper bounds, and one is disputed. On the old cases, which are no test of the changes, it grew the metal in 19 of the 24 that did (RPBE in 4, and rev-vdW-DF2 in 2 if every adsorbate crowds every other), and wrongly in 3 of the 11 that didn't. It was off by 78 K (16%; +58 K) in 18 lowest reported temperatures of growth, against 47 K for guessing, and by 267 K (50%; +255 K) in 8 of decomposition, or 126 K (24%; +37 K) with graphite, against 86 K. Temperatures outside 50 to 650 °C count as those ends, and without graphite 9 of the 15 precursors didn't decompose below 650 °C. Most of the processes that grew the metal burn the ligands of Ru, Rh or Ir, and none confirms the model's growth from a chloride, or of a silicide or an aluminide. The model also missed our pass mark on published processes for Co, Cu, Ni, Pt, W and four nitrides, with no silicide or aluminide among them. They were listed beforehand, but the model was then changed after runs on closely related cycles, and a few weren't calculated. In rev-vdW-DF2 it grew the metal in 13 of 15 that did (7 if every adsorbate crowds every other, and 4 in RPBE), though two of those were only a Cu precursor's own decomposition. The count stayed at 13 until more of nitrogen's steps were added, which made it 14, but that came after these results had been seen, so the gain is no test. It grew the metal in just 2 of 12 more that had been set aside as poorer tests. It grew a conducting nitride in 2 of 10 that did, and only from 450 °C. Of 28 that gave an oxide, another nitride or nothing, it wrongly grew the conductor in 11 (4 with that crowding), and nothing in 14. With O₂ or O₃ as the only co-reactant, all 12 processes of Co, Cu, Ni and W really gave oxides, but it gave the metal in 7. It was off by a mean 122 K (23% of the absolute temperature; +89 K with its sign) in 11 lowest reported temperatures of growth, most of all on the nitrides, against 79 K for guessing their median. In 11 temperatures of decomposition, many only bounds and none on Cu or Ni, it was off by 264 K (51%; +264 K), or 135 K (26%; +84 K) with graphite, against 66 K. Those figures count as 650 °C the 2 that didn't grow below that, and the 7 that didn't decompose (1 with graphite)."], "members": [{"member": "Ni(CH2CHCH2)2", "note": "Perhaps lower in rev-vdW-DF2, r²SCAN+rVV10, optB88-vdW and RPBE. Any metal from the precursor by itself grows at this compound face's rates, though it would soon cover the face, so such growth may be false. As the precursor lands, a ligand already lets go of much of its hold on the metal, so its binding includes that, and its first barriers aren't those of the whole molecule. Whether a search finds such a form is partly chance, and can make similar precursors' binding differ by over 2 eV. The precursor's carbon has no sink in the model's main runs, so any that stays shuts the face, and limits the growth by assumption. A lack of deposition by the precursor alone, or a window's upper end, is therefore no sign that it's stable. In the other limit, if its carbon can also become graphite with no barrier, which may be too easy, the precursor alone first goes on depositing at 125 °C in rev-vdW-DF2. Only bare C atoms and chains become graphite, so any other fragments can jam the face, and delay that by over 100 K.", "rev-vdW-DF2": 323.0, "r²SCAN+rVV10": 323.0, "optB88-vdW": 323.0, "RPBE": 323.0}, {"member": "Ni(CH2CHCH2)Cp", "note": "Perhaps lower in rev-vdW-DF2, r²SCAN+rVV10, optB88-vdW and RPBE. Any metal from the precursor by itself grows at this compound face's rates, though it would soon cover the face, so such growth may be false. As the precursor lands, a ligand already lets go of much of its hold on the metal, so its binding includes that, and its first barriers aren't those of the whole molecule. Whether a search finds such a form is partly chance, and can make similar precursors' binding differ by over 2 eV. The precursor's carbon has no sink in the model's main runs, so any that stays shuts the face, and limits the growth by assumption. A lack of deposition by the precursor alone, or a window's upper end, is therefore no sign that it's stable. In the other limit, if its carbon can also become graphite with no barrier, which may be too easy, the precursor alone first goes on depositing at 475 °C in rev-vdW-DF2. Only bare C atoms and chains become graphite, so any other fragments can jam the face, and delay that by over 100 K.", "rev-vdW-DF2": 323.0, "r²SCAN+rVV10": 323.0, "optB88-vdW": 323.0, "RPBE": 323.0}, {"member": "Ni(CO)4", "note": "None up to 923 K in rev-vdW-DF2, r²SCAN+rVV10, optB88-vdW and RPBE. Any metal from the precursor by itself grows at this compound face's rates, though it would soon cover the face, so such growth may be false. The precursor's carbon has no sink in the model's main runs, so any that stays shuts the face, and limits the growth by assumption. A lack of deposition by the precursor alone, or a window's upper end, is therefore no sign that it's stable. In the other limit, if its carbon can also become graphite with no barrier, which may be too easy, the precursor alone first goes on depositing at 50 °C in rev-vdW-DF2. Only bare C atoms and chains become graphite, so any other fragments can jam the face, and delay that by over 100 K."}, {"member": "Ni(EtCp)2", "note": "None up to 923 K in RPBE. Perhaps lower in rev-vdW-DF2, r²SCAN+rVV10 and optB88-vdW. Any metal from the precursor by itself grows at this compound face's rates, though it would soon cover the face, so such growth may be false. The precursor's carbon has no sink in the model's main runs, so any that stays shuts the face, and limits the growth by assumption. A lack of deposition by the precursor alone, or a window's upper end, is therefore no sign that it's stable. In the other limit, if its carbon can also become graphite with no barrier, which may be too easy, the precursor alone first goes on depositing at 225 °C in rev-vdW-DF2. Only bare C atoms and chains become graphite, so any other fragments can jam the face, and delay that by over 100 K.", "rev-vdW-DF2": 323.0, "r²SCAN+rVV10": 323.0, "optB88-vdW": 323.0}, {"member": "Ni(Me-amd)2", "note": "Perhaps lower in rev-vdW-DF2, r²SCAN+rVV10, optB88-vdW and RPBE. Any metal from the precursor by itself grows at this compound face's rates, though it would soon cover the face, so such growth may be false. As the precursor lands, a ligand already lets go of much of its hold on the metal, so its binding includes that, and its first barriers aren't those of the whole molecule. Whether a search finds such a form is partly chance, and can make similar precursors' binding differ by over 2 eV. The precursor's carbon has no sink in the model's main runs, so any that stays shuts the face, and limits the growth by assumption. A lack of deposition by the precursor alone, or a window's upper end, is therefore no sign that it's stable. In the other limit, if its carbon can also become graphite with no barrier, which may be too easy, the precursor alone first goes on depositing at 50 °C in rev-vdW-DF2. Only bare C atoms and chains become graphite, so any other fragments can jam the face, and delay that by over 100 K.", "rev-vdW-DF2": 323.0, "r²SCAN+rVV10": 323.0, "optB88-vdW": 323.0, "RPBE": 323.0}, {"member": "Ni(dmap)2", "note": "None up to 923 K in RPBE. Perhaps lower in rev-vdW-DF2, r²SCAN+rVV10 and optB88-vdW. With shared crowding, 373 K. Any metal from the precursor by itself grows at this compound face's rates, though it would soon cover the face, so such growth may be false. The precursor's carbon has no sink in the model's main runs, so any that stays shuts the face, and limits the growth by assumption. A lack of deposition by the precursor alone, or a window's upper end, is therefore no sign that it's stable. In the other limit, if its carbon can also become graphite with no barrier, which may be too easy, the precursor alone first goes on depositing at 425 °C in rev-vdW-DF2. Only bare C atoms and chains become graphite, so any other fragments can jam the face, and delay that by over 100 K.", "rev-vdW-DF2": 323.0, "r²SCAN+rVV10": 323.0, "optB88-vdW": 323.0}, {"member": "Ni(iPr-amd)2", "note": "None up to 923 K in RPBE. Perhaps lower in rev-vdW-DF2, r²SCAN+rVV10 and optB88-vdW. Any metal from the precursor by itself grows at this compound face's rates, though it would soon cover the face, so such growth may be false. The precursor's carbon has no sink in the model's main runs, so any that stays shuts the face, and limits the growth by assumption. A lack of deposition by the precursor alone, or a window's upper end, is therefore no sign that it's stable. In the other limit, if its carbon can also become graphite with no barrier, which may be too easy, the precursor alone first goes on depositing at 200 °C in rev-vdW-DF2. Only bare C atoms and chains become graphite, so any other fragments can jam the face, and delay that by over 100 K.", "rev-vdW-DF2": 323.0, "r²SCAN+rVV10": 323.0, "optB88-vdW": 323.0}, {"member": "Ni(iPr-dad)2", "note": "None up to 923 K in RPBE. Perhaps lower in rev-vdW-DF2. Any metal from the precursor by itself grows at this compound face's rates, though it would soon cover the face, so such growth may be false. At 250 to 275 °C in optB88-vdW the deposit rises in step with the precursor's dose, though the precursor alone deposits almost nothing. That run has only the shared steps, and may crowd the precursor's own O, N or Si differently, so either result may be false. The precursor's carbon has no sink in the model's main runs, so any that stays shuts the face, and limits the growth by assumption. A lack of deposition by the precursor alone, or a window's upper end, is therefore no sign that it's stable. In the other limit, if its carbon can also become graphite with no barrier, which may be too easy, the precursor alone first goes on depositing at 225 °C in rev-vdW-DF2. Only bare C atoms and chains become graphite, so any other fragments can jam the face, and delay that by over 100 K.", "rev-vdW-DF2": 323.0, "r²SCAN+rVV10": 348.0, "optB88-vdW": 348.0}, {"member": "Ni(tmeda)Cl2", "note": "None up to 923 K in RPBE. With shared crowding, 698 K. Any metal from the precursor by itself grows at this compound face's rates, though it would soon cover the face, so such growth may be false. The precursor's carbon has no sink in the model's main runs, so any that stays shuts the face, and limits the growth by assumption. A lack of deposition by the precursor alone, or a window's upper end, is therefore no sign that it's stable. In the other limit, if its carbon can also become graphite with no barrier, which may be too easy, the precursor alone first goes on depositing at 350 °C in rev-vdW-DF2. Only bare C atoms and chains become graphite, so any other fragments can jam the face, and delay that by over 100 K. NiCl2 leaves as fast as its vapour pressure in the model allows at 350 to 375 °C in r²SCAN+rVV10. That rate is an upper bound, and the pressure can be several powers of ten off, so any etching, onset or end of growth there is unsure. Each functional takes free Ni(tmeda)Cl2 at its own lowest spin, with 0 unpaired electrons in rev-vdW-DF2, but 2 in r²SCAN+rVV10 and 2 in RPBE. On the face they all began from rev-vdW-DF2's spin, so one that favours another may bind it too weakly, by up to several tenths of an eV.", "rev-vdW-DF2": 598.0, "r²SCAN+rVV10": 598.0, "optB88-vdW": 648.0}, {"member": "NiCp(NO)", "note": "With shared crowding, 473 K. As the precursor lands, a ligand already lets go of much of its hold on the metal, so its binding includes that, and its first barriers aren't those of the whole molecule. Whether a search finds such a form is partly chance, and can make similar precursors' binding differ by over 2 eV. The precursor's carbon has no sink in the model's main runs, so any that stays shuts the face, and limits the growth by assumption. A lack of deposition by the precursor alone, or a window's upper end, is therefore no sign that it's stable. In the other limit, if its carbon can also become graphite with no barrier, which may be too easy, the precursor alone first goes on depositing at 475 °C in rev-vdW-DF2. Only bare C atoms and chains become graphite, so any other fragments can jam the face, and delay that by over 100 K.", "rev-vdW-DF2": 398.0, "r²SCAN+rVV10": 423.0, "optB88-vdW": 373.0, "RPBE": 373.0}, {"member": "NiCp2", "note": "None up to 923 K in RPBE. Perhaps lower in rev-vdW-DF2, r²SCAN+rVV10 and optB88-vdW. With shared crowding, 373 K. The precursor's carbon has no sink in the model's main runs, so any that stays shuts the face, and limits the growth by assumption. A lack of deposition by the precursor alone, or a window's upper end, is therefore no sign that it's stable. In the other limit, if its carbon can also become graphite with no barrier, which may be too easy, the precursor alone first goes on depositing at 450 °C in rev-vdW-DF2. Only bare C atoms and chains become graphite, so any other fragments can jam the face, and delay that by over 100 K.", "rev-vdW-DF2": 323.0, "r²SCAN+rVV10": 323.0, "optB88-vdW": 323.0}], "agreement": {"margin": 25.0, "all methods but RPBE": {"on_each_member's_sign": {"agree": 10, "disagree": 0}, "on_each_pair's_order": {"agree": 16, "disagree": 0, "too_close_to_tell": 29}}, "all methods": {"on_each_member's_sign": {"agree": 10, "disagree": 0}, "on_each_pair's_order": {"agree": 16, "disagree": 0, "too_close_to_tell": 29}}, "r²SCAN+rVV10 against rev-vdW-DF2": {"on_each_member's_sign": {"agree": 10, "disagree": 0}, "on_each_pair's_order": {"agree": 17, "disagree": 0, "too_close_to_tell": 28}, "mean_difference": 5.0, "mean_absolute_difference_as_percent_of_the_mean_size": 1.4, "mean_absolute_difference_in_changes_between_members_as_percent_of_their_mean_size": 13.3}, "optB88-vdW against rev-vdW-DF2": {"on_each_member's_sign": {"agree": 10, "disagree": 0}, "on_each_pair's_order": {"agree": 16, "disagree": 0, "too_close_to_tell": 29}, "mean_difference": 5.0, "mean_absolute_difference_as_percent_of_the_mean_size": 2.8, "mean_absolute_difference_in_changes_between_members_as_percent_of_their_mean_size": 28.3}, "RPBE against rev-vdW-DF2": {"on_each_member's_sign": {"agree": 4, "disagree": 0}, "on_each_pair's_order": {"agree": 3, "disagree": 0, "too_close_to_tell": 3}, "mean_difference": -6.25, "mean_absolute_difference_as_percent_of_the_mean_size": 1.8, "mean_absolute_difference_in_changes_between_members_as_percent_of_their_mean_size": 33.3}}}, {"quantity": "the lowest temperature at which the precursor by itself goes on depositing if its carbon can also become graphite with no barrier, in K", "methods_and_checks": ["Our own mean-field simulations of thermal ALD on one face of the film, every 25 °C from 50 to 650 °C, with rate constants from plane-wave DFT: rev-vdW-DF2's structures and vibrations, and each functional's single points. Doses are 10 Pa of the precursor for 2 s and 100 Pa of each co-reactant for 10 s. optB88-vdW is close kin to rev-vdW-DF2, and RPBE has no dispersion, which can give a molecule a false barrier to landing. The model has only the film's own surface and buries free carbon only where a quantity says so, so it can miss the decomposition that ends a real window. It assumes that by-products never return, so that an uphill cycle can run, that a dose of Si or B limits itself, and that just one layer of a compound film can react in a cycle, and mixes freely. It also assumes that H and a co-reactant's own species don't crowd the precursor's, though in DFT's layers they do. Many windows rest on that, so a note gives rev-vdW-DF2's value with shared crowding where it differs. Each cycle has its own list of steps, whose choice can change a carbon-bearing precursor's growth hundreds of times, and decide whether there is any. A full layer can jam, since a step's products need their whole size in it, which can give a false lack of growth. Growth can be very sensitive to those sizes: making one residue 7% smaller cut one cycle's a hundredfold, and giving fragments that differ only in H their own sizes, in place of one, moved some onsets by over 200 K, in several functionals alike. Growth counts as the film's where it's near its composition, the precursor doesn't go on depositing with its residues, and no one foreign solid stays favoured, with over one atom a nm² of its foreign elements on the face, through all the doses (in unlimited growth, the precursor's) of the last cycle, or of most of the last ones where they swing. One usually is after some dose, so a real film may be impure. Growth doesn't count as self-limited where a longer dose of the precursor, or of a co-reactant with Al or Zn, was found to raise the deposit steeply, to several layers. All four functionals put every checked deposition from a halide, a carbonyl or RuO4 too far uphill, by about half of its enthalpy's mean size, so a lack of growth, or etching, may be false even where they agree. This model missed our pass mark against published processes (70% of each outcome right, and temperatures within 50 K, better than guessing their median and 75% in order). So did an earlier version, whose cases guided its changes. It ran at its own doses, on flat faces, and is fitted to no case, but wasn't built blind to any. Growth counted, self-limited or not, at any temperature that the paper tried, unless one foreign solid stayed favoured. The figures are rev-vdW-DF2's. Its new cases are too few for a pass. Of 6 processes that grew the metal, it grew it in 3, but all of those are just old cases with one more dose. In 6 that grew an oxide or a nitride, it grew no metal, but nothing else either. For 7 precursors, its temperatures of decomposition were a mean 219 K from the published ones (42% of the absolute temperature; +162 K with its sign), or 120 K (23%; +40 K) if their carbon can become graphite, against 85 K for guessing their median. Many of the published ones are only upper bounds, and one is disputed. On the old cases, which are no test of the changes, it grew the metal in 19 of the 24 that did (RPBE in 4, and rev-vdW-DF2 in 2 if every adsorbate crowds every other), and wrongly in 3 of the 11 that didn't. It was off by 78 K (16%; +58 K) in 18 lowest reported temperatures of growth, against 47 K for guessing, and by 267 K (50%; +255 K) in 8 of decomposition, or 126 K (24%; +37 K) with graphite, against 86 K. Temperatures outside 50 to 650 °C count as those ends, and without graphite 9 of the 15 precursors didn't decompose below 650 °C. Most of the processes that grew the metal burn the ligands of Ru, Rh or Ir, and none confirms the model's growth from a chloride, or of a silicide or an aluminide. The model also missed our pass mark on published processes for Co, Cu, Ni, Pt, W and four nitrides, with no silicide or aluminide among them. They were listed beforehand, but the model was then changed after runs on closely related cycles, and a few weren't calculated. In rev-vdW-DF2 it grew the metal in 13 of 15 that did (7 if every adsorbate crowds every other, and 4 in RPBE), though two of those were only a Cu precursor's own decomposition. The count stayed at 13 until more of nitrogen's steps were added, which made it 14, but that came after these results had been seen, so the gain is no test. It grew the metal in just 2 of 12 more that had been set aside as poorer tests. It grew a conducting nitride in 2 of 10 that did, and only from 450 °C. Of 28 that gave an oxide, another nitride or nothing, it wrongly grew the conductor in 11 (4 with that crowding), and nothing in 14. With O₂ or O₃ as the only co-reactant, all 12 processes of Co, Cu, Ni and W really gave oxides, but it gave the metal in 7. It was off by a mean 122 K (23% of the absolute temperature; +89 K with its sign) in 11 lowest reported temperatures of growth, most of all on the nitrides, against 79 K for guessing their median. In 11 temperatures of decomposition, many only bounds and none on Cu or Ni, it was off by 264 K (51%; +264 K), or 135 K (26%; +84 K) with graphite, against 66 K. Those figures count as 650 °C the 2 that didn't grow below that, and the 7 that didn't decompose (1 with graphite)."], "members": [{"member": "Ni(CH2CHCH2)2", "note": "With shared crowding, 323 K. Any metal from the precursor by itself grows at this compound face's rates, though it would soon cover the face, so such growth may be false. As the precursor lands, a ligand already lets go of much of its hold on the metal, so its binding includes that, and its first barriers aren't those of the whole molecule. Whether a search finds such a form is partly chance, and can make similar precursors' binding differ by over 2 eV. The precursor's carbon has no sink in the model's main runs, so any that stays shuts the face, and limits the growth by assumption. A lack of deposition by the precursor alone, or a window's upper end, is therefore no sign that it's stable. In the other limit, if its carbon can also become graphite with no barrier, which may be too easy, the precursor alone first goes on depositing at 125 °C in rev-vdW-DF2. Only bare C atoms and chains become graphite, so any other fragments can jam the face, and delay that by over 100 K.", "rev-vdW-DF2": 398.0, "r²SCAN+rVV10": 423.0, "optB88-vdW": 398.0, "RPBE": 373.0}, {"member": "Ni(CH2CHCH2)Cp", "note": "With shared crowding, 673 K. Any metal from the precursor by itself grows at this compound face's rates, though it would soon cover the face, so such growth may be false. As the precursor lands, a ligand already lets go of much of its hold on the metal, so its binding includes that, and its first barriers aren't those of the whole molecule. Whether a search finds such a form is partly chance, and can make similar precursors' binding differ by over 2 eV. The precursor's carbon has no sink in the model's main runs, so any that stays shuts the face, and limits the growth by assumption. A lack of deposition by the precursor alone, or a window's upper end, is therefore no sign that it's stable. In the other limit, if its carbon can also become graphite with no barrier, which may be too easy, the precursor alone first goes on depositing at 475 °C in rev-vdW-DF2. Only bare C atoms and chains become graphite, so any other fragments can jam the face, and delay that by over 100 K.", "rev-vdW-DF2": 748.0, "r²SCAN+rVV10": 773.0, "optB88-vdW": 748.0, "RPBE": 748.0}, {"member": "Ni(CO)4", "note": "Perhaps lower in rev-vdW-DF2, r²SCAN+rVV10, optB88-vdW and RPBE. Any metal from the precursor by itself grows at this compound face's rates, though it would soon cover the face, so such growth may be false. The precursor's carbon has no sink in the model's main runs, so any that stays shuts the face, and limits the growth by assumption. A lack of deposition by the precursor alone, or a window's upper end, is therefore no sign that it's stable. In the other limit, if its carbon can also become graphite with no barrier, which may be too easy, the precursor alone first goes on depositing at 50 °C in rev-vdW-DF2. Only bare C atoms and chains become graphite, so any other fragments can jam the face, and delay that by over 100 K.", "rev-vdW-DF2": 323.0, "r²SCAN+rVV10": 323.0, "optB88-vdW": 323.0, "RPBE": 323.0}, {"member": "Ni(EtCp)2", "note": "No temperature can be given in RPBE. Any metal from the precursor by itself grows at this compound face's rates, though it would soon cover the face, so such growth may be false. The precursor's carbon has no sink in the model's main runs, so any that stays shuts the face, and limits the growth by assumption. A lack of deposition by the precursor alone, or a window's upper end, is therefore no sign that it's stable. In the other limit, if its carbon can also become graphite with no barrier, which may be too easy, the precursor alone first goes on depositing at 225 °C in rev-vdW-DF2. Only bare C atoms and chains become graphite, so any other fragments can jam the face, and delay that by over 100 K.", "rev-vdW-DF2": 498.0, "r²SCAN+rVV10": 748.0, "optB88-vdW": 498.0}, {"member": "Ni(Me-amd)2", "note": "Perhaps lower in rev-vdW-DF2, r²SCAN+rVV10, optB88-vdW and RPBE. Any metal from the precursor by itself grows at this compound face's rates, though it would soon cover the face, so such growth may be false. As the precursor lands, a ligand already lets go of much of its hold on the metal, so its binding includes that, and its first barriers aren't those of the whole molecule. Whether a search finds such a form is partly chance, and can make similar precursors' binding differ by over 2 eV. The precursor's carbon has no sink in the model's main runs, so any that stays shuts the face, and limits the growth by assumption. A lack of deposition by the precursor alone, or a window's upper end, is therefore no sign that it's stable. In the other limit, if its carbon can also become graphite with no barrier, which may be too easy, the precursor alone first goes on depositing at 50 °C in rev-vdW-DF2. Only bare C atoms and chains become graphite, so any other fragments can jam the face, and delay that by over 100 K.", "rev-vdW-DF2": 323.0, "r²SCAN+rVV10": 323.0, "optB88-vdW": 323.0, "RPBE": 323.0}, {"member": "Ni(dmap)2", "note": "With shared crowding, 323 K. Any metal from the precursor by itself grows at this compound face's rates, though it would soon cover the face, so such growth may be false. The precursor's carbon has no sink in the model's main runs, so any that stays shuts the face, and limits the growth by assumption. A lack of deposition by the precursor alone, or a window's upper end, is therefore no sign that it's stable. In the other limit, if its carbon can also become graphite with no barrier, which may be too easy, the precursor alone first goes on depositing at 425 °C in rev-vdW-DF2. Only bare C atoms and chains become graphite, so any other fragments can jam the face, and delay that by over 100 K.", "rev-vdW-DF2": 698.0, "r²SCAN+rVV10": 748.0, "optB88-vdW": 698.0, "RPBE": 923.0}, {"member": "Ni(iPr-amd)2", "note": "No temperature can be given in RPBE. Perhaps lower in optB88-vdW. With shared crowding, 323 K. Any metal from the precursor by itself grows at this compound face's rates, though it would soon cover the face, so such growth may be false. The precursor's carbon has no sink in the model's main runs, so any that stays shuts the face, and limits the growth by assumption. A lack of deposition by the precursor alone, or a window's upper end, is therefore no sign that it's stable. In the other limit, if its carbon can also become graphite with no barrier, which may be too easy, the precursor alone first goes on depositing at 200 °C in rev-vdW-DF2. Only bare C atoms and chains become graphite, so any other fragments can jam the face, and delay that by over 100 K.", "rev-vdW-DF2": 473.0, "r²SCAN+rVV10": 548.0, "optB88-vdW": 323.0}, {"member": "Ni(iPr-dad)2", "note": "No temperature can be given in RPBE. Any metal from the precursor by itself grows at this compound face's rates, though it would soon cover the face, so such growth may be false. At 250 to 275 °C in optB88-vdW the deposit rises in step with the precursor's dose, though the precursor alone deposits almost nothing. That run has only the shared steps, and may crowd the precursor's own O, N or Si differently, so either result may be false. The precursor's carbon has no sink in the model's main runs, so any that stays shuts the face, and limits the growth by assumption. A lack of deposition by the precursor alone, or a window's upper end, is therefore no sign that it's stable. In the other limit, if its carbon can also become graphite with no barrier, which may be too easy, the precursor alone first goes on depositing at 225 °C in rev-vdW-DF2. Only bare C atoms and chains become graphite, so any other fragments can jam the face, and delay that by over 100 K.", "rev-vdW-DF2": 498.0, "r²SCAN+rVV10": 523.0, "optB88-vdW": 473.0}, {"member": "Ni(tmeda)Cl2", "note": "With shared crowding, 673 K. Any metal from the precursor by itself grows at this compound face's rates, though it would soon cover the face, so such growth may be false. The precursor's carbon has no sink in the model's main runs, so any that stays shuts the face, and limits the growth by assumption. A lack of deposition by the precursor alone, or a window's upper end, is therefore no sign that it's stable. In the other limit, if its carbon can also become graphite with no barrier, which may be too easy, the precursor alone first goes on depositing at 350 °C in rev-vdW-DF2. Only bare C atoms and chains become graphite, so any other fragments can jam the face, and delay that by over 100 K. NiCl2 leaves as fast as its vapour pressure in the model allows at 350 to 375 °C in r²SCAN+rVV10. That rate is an upper bound, and the pressure can be several powers of ten off, so any etching, onset or end of growth there is unsure. Each functional takes free Ni(tmeda)Cl2 at its own lowest spin, with 0 unpaired electrons in rev-vdW-DF2, but 2 in r²SCAN+rVV10 and 2 in RPBE. On the face they all began from rev-vdW-DF2's spin, so one that favours another may bind it too weakly, by up to several tenths of an eV.", "rev-vdW-DF2": 623.0, "r²SCAN+rVV10": 723.0, "optB88-vdW": 673.0, "RPBE": 848.0}, {"member": "NiCp(NO)", "note": "With shared crowding, 723 K. As the precursor lands, a ligand already lets go of much of its hold on the metal, so its binding includes that, and its first barriers aren't those of the whole molecule. Whether a search finds such a form is partly chance, and can make similar precursors' binding differ by over 2 eV. The precursor's carbon has no sink in the model's main runs, so any that stays shuts the face, and limits the growth by assumption. A lack of deposition by the precursor alone, or a window's upper end, is therefore no sign that it's stable. In the other limit, if its carbon can also become graphite with no barrier, which may be too easy, the precursor alone first goes on depositing at 475 °C in rev-vdW-DF2. Only bare C atoms and chains become graphite, so any other fragments can jam the face, and delay that by over 100 K.", "rev-vdW-DF2": 748.0, "r²SCAN+rVV10": 748.0, "optB88-vdW": 748.0, "RPBE": 698.0}, {"member": "NiCp2", "note": "No temperature can be given in RPBE. With shared crowding, 748 K. The precursor's carbon has no sink in the model's main runs, so any that stays shuts the face, and limits the growth by assumption. A lack of deposition by the precursor alone, or a window's upper end, is therefore no sign that it's stable. In the other limit, if its carbon can also become graphite with no barrier, which may be too easy, the precursor alone first goes on depositing at 450 °C in rev-vdW-DF2. Only bare C atoms and chains become graphite, so any other fragments can jam the face, and delay that by over 100 K.", "rev-vdW-DF2": 723.0, "r²SCAN+rVV10": 748.0, "optB88-vdW": 723.0}], "agreement": {"margin": 25.0, "all methods but RPBE": {"on_each_member's_sign": {"agree": 11, "disagree": 0}, "on_each_pair's_order": {"agree": 34, "disagree": 1, "too_close_to_tell": 20}}, "all methods": {"on_each_member's_sign": {"agree": 11, "disagree": 0}, "on_each_pair's_order": {"agree": 33, "disagree": 5, "too_close_to_tell": 17}}, "r²SCAN+rVV10 against rev-vdW-DF2": {"on_each_member's_sign": {"agree": 11, "disagree": 0}, "on_each_pair's_order": {"agree": 37, "disagree": 0, "too_close_to_tell": 18}, "mean_difference": 52.3, "mean_absolute_difference_as_percent_of_the_mean_size": 9.5, "mean_absolute_difference_in_changes_between_members_as_percent_of_their_mean_size": 35.8}, "optB88-vdW against rev-vdW-DF2": {"on_each_member's_sign": {"agree": 11, "disagree": 0}, "on_each_pair's_order": {"agree": 43, "disagree": 1, "too_close_to_tell": 11}, "mean_difference": -11.4, "mean_absolute_difference_as_percent_of_the_mean_size": 3.7, "mean_absolute_difference_in_changes_between_members_as_percent_of_their_mean_size": 20.5}, "RPBE against rev-vdW-DF2": {"on_each_member's_sign": {"agree": 7, "disagree": 0}, "on_each_pair's_order": {"agree": 15, "disagree": 4, "too_close_to_tell": 2}, "mean_difference": 53.6, "mean_absolute_difference_as_percent_of_the_mean_size": 13.6, "mean_absolute_difference_in_changes_between_members_as_percent_of_their_mean_size": 54.6}}}, {"quantity": "the width of the film's window of self-limited growth up to 400 °C, in K (25 for each temperature in it)", "methods_and_checks": ["Our own mean-field simulations of thermal ALD on one face of the film, every 25 °C from 50 to 650 °C, with rate constants from plane-wave DFT: rev-vdW-DF2's structures and vibrations, and each functional's single points. Doses are 10 Pa of the precursor for 2 s and 100 Pa of each co-reactant for 10 s. optB88-vdW is close kin to rev-vdW-DF2, and RPBE has no dispersion, which can give a molecule a false barrier to landing. The model has only the film's own surface and buries free carbon only where a quantity says so, so it can miss the decomposition that ends a real window. It assumes that by-products never return, so that an uphill cycle can run, that a dose of Si or B limits itself, and that just one layer of a compound film can react in a cycle, and mixes freely. It also assumes that H and a co-reactant's own species don't crowd the precursor's, though in DFT's layers they do. Many windows rest on that, so a note gives rev-vdW-DF2's value with shared crowding where it differs. Each cycle has its own list of steps, whose choice can change a carbon-bearing precursor's growth hundreds of times, and decide whether there is any. A full layer can jam, since a step's products need their whole size in it, which can give a false lack of growth. Growth can be very sensitive to those sizes: making one residue 7% smaller cut one cycle's a hundredfold, and giving fragments that differ only in H their own sizes, in place of one, moved some onsets by over 200 K, in several functionals alike. Growth counts as the film's where it's near its composition, the precursor doesn't go on depositing with its residues, and no one foreign solid stays favoured, with over one atom a nm² of its foreign elements on the face, through all the doses (in unlimited growth, the precursor's) of the last cycle, or of most of the last ones where they swing. One usually is after some dose, so a real film may be impure. Growth doesn't count as self-limited where a longer dose of the precursor, or of a co-reactant with Al or Zn, was found to raise the deposit steeply, to several layers. All four functionals put every checked deposition from a halide, a carbonyl or RuO4 too far uphill, by about half of its enthalpy's mean size, so a lack of growth, or etching, may be false even where they agree. This model missed our pass mark against published processes (70% of each outcome right, and temperatures within 50 K, better than guessing their median and 75% in order). So did an earlier version, whose cases guided its changes. It ran at its own doses, on flat faces, and is fitted to no case, but wasn't built blind to any. Growth counted, self-limited or not, at any temperature that the paper tried, unless one foreign solid stayed favoured. The figures are rev-vdW-DF2's. Its new cases are too few for a pass. Of 6 processes that grew the metal, it grew it in 3, but all of those are just old cases with one more dose. In 6 that grew an oxide or a nitride, it grew no metal, but nothing else either. For 7 precursors, its temperatures of decomposition were a mean 219 K from the published ones (42% of the absolute temperature; +162 K with its sign), or 120 K (23%; +40 K) if their carbon can become graphite, against 85 K for guessing their median. Many of the published ones are only upper bounds, and one is disputed. On the old cases, which are no test of the changes, it grew the metal in 19 of the 24 that did (RPBE in 4, and rev-vdW-DF2 in 2 if every adsorbate crowds every other), and wrongly in 3 of the 11 that didn't. It was off by 78 K (16%; +58 K) in 18 lowest reported temperatures of growth, against 47 K for guessing, and by 267 K (50%; +255 K) in 8 of decomposition, or 126 K (24%; +37 K) with graphite, against 86 K. Temperatures outside 50 to 650 °C count as those ends, and without graphite 9 of the 15 precursors didn't decompose below 650 °C. Most of the processes that grew the metal burn the ligands of Ru, Rh or Ir, and none confirms the model's growth from a chloride, or of a silicide or an aluminide. The model also missed our pass mark on published processes for Co, Cu, Ni, Pt, W and four nitrides, with no silicide or aluminide among them. They were listed beforehand, but the model was then changed after runs on closely related cycles, and a few weren't calculated. In rev-vdW-DF2 it grew the metal in 13 of 15 that did (7 if every adsorbate crowds every other, and 4 in RPBE), though two of those were only a Cu precursor's own decomposition. The count stayed at 13 until more of nitrogen's steps were added, which made it 14, but that came after these results had been seen, so the gain is no test. It grew the metal in just 2 of 12 more that had been set aside as poorer tests. It grew a conducting nitride in 2 of 10 that did, and only from 450 °C. Of 28 that gave an oxide, another nitride or nothing, it wrongly grew the conductor in 11 (4 with that crowding), and nothing in 14. With O₂ or O₃ as the only co-reactant, all 12 processes of Co, Cu, Ni and W really gave oxides, but it gave the metal in 7. It was off by a mean 122 K (23% of the absolute temperature; +89 K with its sign) in 11 lowest reported temperatures of growth, most of all on the nitrides, against 79 K for guessing their median. In 11 temperatures of decomposition, many only bounds and none on Cu or Ni, it was off by 264 K (51%; +264 K), or 135 K (26%; +84 K) with graphite, against 66 K. Those figures count as 650 °C the 2 that didn't grow below that, and the 7 that didn't decompose (1 with graphite)."], "members": [{"member": "Ni(CH2CHCH2)2", "note": "Any metal from the precursor by itself grows at this compound face's rates, though it would soon cover the face, so such growth may be false. As the precursor lands, a ligand already lets go of much of its hold on the metal, so its binding includes that, and its first barriers aren't those of the whole molecule. Whether a search finds such a form is partly chance, and can make similar precursors' binding differ by over 2 eV. The precursor's carbon has no sink in the model's main runs, so any that stays shuts the face, and limits the growth by assumption. A lack of deposition by the precursor alone, or a window's upper end, is therefore no sign that it's stable. In the other limit, if its carbon can also become graphite with no barrier, which may be too easy, the precursor alone first goes on depositing at 125 °C in rev-vdW-DF2. Only bare C atoms and chains become graphite, so any other fragments can jam the face, and delay that by over 100 K. Growth counts as self-limited at 150 to 175 °C in optB88-vdW, though it's unlimited at a lower temperature. Only thresholds tell the two apart, so it may still rise in step with the dose. Growth counts as self-limited at 175 °C in rev-vdW-DF2, but may not be saturated, since at up to 100 K less the deposit rises steeply with a longer dose. In rev-vdW-DF2 at 175 to 275 °C a dose converts or removes nearly all of the main solid in the one layer within reach, so with a deeper reach it might go on. Near or below the simulated amounts of Si*, DFT's layers rebuild the face or react, so their saturation is unsure, and a real face may go on reacting.", "rev-vdW-DF2": 0.0, "r²SCAN+rVV10": 0.0, "optB88-vdW": 0.0, "RPBE": 0.0}, {"member": "Ni(CH2CHCH2)Cp", "note": "Any metal from the precursor by itself grows at this compound face's rates, though it would soon cover the face, so such growth may be false. As the precursor lands, a ligand already lets go of much of its hold on the metal, so its binding includes that, and its first barriers aren't those of the whole molecule. Whether a search finds such a form is partly chance, and can make similar precursors' binding differ by over 2 eV. The precursor's carbon has no sink in the model's main runs, so any that stays shuts the face, and limits the growth by assumption. A lack of deposition by the precursor alone, or a window's upper end, is therefore no sign that it's stable. In the other limit, if its carbon can also become graphite with no barrier, which may be too easy, the precursor alone first goes on depositing at 475 °C in rev-vdW-DF2. Only bare C atoms and chains become graphite, so any other fragments can jam the face, and delay that by over 100 K. Near or below the simulated amounts of Si*, DFT's layers rebuild the face or react, so their saturation is unsure, and a real face may go on reacting.", "rev-vdW-DF2": 0.0, "r²SCAN+rVV10": 0.0, "optB88-vdW": 0.0, "RPBE": 0.0}, {"member": "Ni(CO)4", "note": "Any metal from the precursor by itself grows at this compound face's rates, though it would soon cover the face, so such growth may be false. The precursor's carbon has no sink in the model's main runs, so any that stays shuts the face, and limits the growth by assumption. A lack of deposition by the precursor alone, or a window's upper end, is therefore no sign that it's stable. In the other limit, if its carbon can also become graphite with no barrier, which may be too easy, the precursor alone first goes on depositing at 50 °C in rev-vdW-DF2. Only bare C atoms and chains become graphite, so any other fragments can jam the face, and delay that by over 100 K. Near or below the simulated amounts of Si*, DFT's layers rebuild the face or react, so their saturation is unsure, and a real face may go on reacting.", "rev-vdW-DF2": 0.0, "r²SCAN+rVV10": 0.0, "optB88-vdW": 0.0, "RPBE": 0.0}, {"member": "Ni(EtCp)2", "note": "Any metal from the precursor by itself grows at this compound face's rates, though it would soon cover the face, so such growth may be false. The precursor's carbon has no sink in the model's main runs, so any that stays shuts the face, and limits the growth by assumption. A lack of deposition by the precursor alone, or a window's upper end, is therefore no sign that it's stable. In the other limit, if its carbon can also become graphite with no barrier, which may be too easy, the precursor alone first goes on depositing at 225 °C in rev-vdW-DF2. Only bare C atoms and chains become graphite, so any other fragments can jam the face, and delay that by over 100 K. Near or below the simulated amounts of Si*, DFT's layers rebuild the face or react, so their saturation is unsure, and a real face may go on reacting.", "rev-vdW-DF2": 0.0, "r²SCAN+rVV10": 0.0, "optB88-vdW": 0.0, "RPBE": 0.0}, {"member": "Ni(Me-amd)2", "note": "Any metal from the precursor by itself grows at this compound face's rates, though it would soon cover the face, so such growth may be false. As the precursor lands, a ligand already lets go of much of its hold on the metal, so its binding includes that, and its first barriers aren't those of the whole molecule. Whether a search finds such a form is partly chance, and can make similar precursors' binding differ by over 2 eV. The precursor's carbon has no sink in the model's main runs, so any that stays shuts the face, and limits the growth by assumption. A lack of deposition by the precursor alone, or a window's upper end, is therefore no sign that it's stable. In the other limit, if its carbon can also become graphite with no barrier, which may be too easy, the precursor alone first goes on depositing at 50 °C in rev-vdW-DF2. Only bare C atoms and chains become graphite, so any other fragments can jam the face, and delay that by over 100 K. In rev-vdW-DF2 at 125 to 150 °C a dose converts or removes nearly all of the main solid in the one layer within reach, so with a deeper reach it might go on. Near or below the simulated amounts of Si*, DFT's layers rebuild the face or react, so their saturation is unsure, and a real face may go on reacting.", "rev-vdW-DF2": 0.0, "r²SCAN+rVV10": 0.0, "optB88-vdW": 0.0, "RPBE": 0.0}, {"member": "Ni(PF3)4", "note": "Any metal from the precursor by itself grows at this compound face's rates, though it would soon cover the face, so such growth may be false. At 150 and 225 to 250 °C in optB88-vdW the cycles don't settle, but swing, and their mean is given. Such swings need the model's uniform layer, and may not be real. Near or below the simulated amounts of Si*, DFT's layers rebuild the face or react, so their saturation is unsure, and a real face may go on reacting.", "rev-vdW-DF2": 0.0, "r²SCAN+rVV10": 0.0, "optB88-vdW": 0.0, "RPBE": 0.0}, {"member": "Ni(dmap)2", "note": "Any metal from the precursor by itself grows at this compound face's rates, though it would soon cover the face, so such growth may be false. The precursor's carbon has no sink in the model's main runs, so any that stays shuts the face, and limits the growth by assumption. A lack of deposition by the precursor alone, or a window's upper end, is therefore no sign that it's stable. In the other limit, if its carbon can also become graphite with no barrier, which may be too easy, the precursor alone first goes on depositing at 425 °C in rev-vdW-DF2. Only bare C atoms and chains become graphite, so any other fragments can jam the face, and delay that by over 100 K. Near or below the simulated amounts of Si*, DFT's layers rebuild the face or react, so their saturation is unsure, and a real face may go on reacting.", "rev-vdW-DF2": 0.0, "r²SCAN+rVV10": 0.0, "optB88-vdW": 0.0, "RPBE": 0.0}, {"member": "Ni(iPr-amd)2", "note": "Any metal from the precursor by itself grows at this compound face's rates, though it would soon cover the face, so such growth may be false. The precursor's carbon has no sink in the model's main runs, so any that stays shuts the face, and limits the growth by assumption. A lack of deposition by the precursor alone, or a window's upper end, is therefore no sign that it's stable. In the other limit, if its carbon can also become graphite with no barrier, which may be too easy, the precursor alone first goes on depositing at 200 °C in rev-vdW-DF2. Only bare C atoms and chains become graphite, so any other fragments can jam the face, and delay that by over 100 K. At 200 °C in r²SCAN+rVV10; 275 °C in optB88-vdW the cycles don't settle, but swing, and their mean is given. Such swings need the model's uniform layer, and may not be real. In rev-vdW-DF2 at 225 to 300 °C a dose converts or removes nearly all of the main solid in the one layer within reach, so with a deeper reach it might go on. Near or below the simulated amounts of Si*, DFT's layers rebuild the face or react, so their saturation is unsure, and a real face may go on reacting.", "rev-vdW-DF2": 0.0, "r²SCAN+rVV10": 0.0, "optB88-vdW": 0.0, "RPBE": 0.0}, {"member": "Ni(iPr-dad)2", "note": "Any metal from the precursor by itself grows at this compound face's rates, though it would soon cover the face, so such growth may be false. At 250 to 275 °C in optB88-vdW the deposit rises in step with the precursor's dose, though the precursor alone deposits almost nothing. That run has only the shared steps, and may crowd the precursor's own O, N or Si differently, so either result may be false. The precursor's carbon has no sink in the model's main runs, so any that stays shuts the face, and limits the growth by assumption. A lack of deposition by the precursor alone, or a window's upper end, is therefore no sign that it's stable. In the other limit, if its carbon can also become graphite with no barrier, which may be too easy, the precursor alone first goes on depositing at 225 °C in rev-vdW-DF2. Only bare C atoms and chains become graphite, so any other fragments can jam the face, and delay that by over 100 K. Growth counts as self-limited at 325 to 650 °C in r²SCAN+rVV10, though it's unlimited at a lower temperature. Only thresholds tell the two apart, so it may still rise in step with the dose. At 225 to 275 °C in optB88-vdW the cycles don't settle, but swing, and their mean is given. Such swings need the model's uniform layer, and may not be real. Near or below the simulated amounts of Si*, DFT's layers rebuild the face or react, so their saturation is unsure, and a real face may go on reacting.", "rev-vdW-DF2": 0.0, "r²SCAN+rVV10": 0.0, "optB88-vdW": 0.0, "RPBE": 0.0}, {"member": "Ni(tmeda)Cl2", "note": "With shared crowding, 25 K. Any metal from the precursor by itself grows at this compound face's rates, though it would soon cover the face, so such growth may be false. The precursor's carbon has no sink in the model's main runs, so any that stays shuts the face, and limits the growth by assumption. A lack of deposition by the precursor alone, or a window's upper end, is therefore no sign that it's stable. In the other limit, if its carbon can also become graphite with no barrier, which may be too easy, the precursor alone first goes on depositing at 350 °C in rev-vdW-DF2. Only bare C atoms and chains become graphite, so any other fragments can jam the face, and delay that by over 100 K. NiCl2 leaves as fast as its vapour pressure in the model allows at 350 to 375 °C in r²SCAN+rVV10. That rate is an upper bound, and the pressure can be several powers of ten off, so any etching, onset or end of growth there is unsure. Each functional takes free Ni(tmeda)Cl2 at its own lowest spin, with 0 unpaired electrons in rev-vdW-DF2, but 2 in r²SCAN+rVV10 and 2 in RPBE. On the face they all began from rev-vdW-DF2's spin, so one that favours another may bind it too weakly, by up to several tenths of an eV. In rev-vdW-DF2 at 150 to 400 °C a dose converts or removes nearly all of the main solid in the one layer within reach, so with a deeper reach it might go on. Near or below the simulated amounts of Si*, DFT's layers rebuild the face or react, so their saturation is unsure, and a real face may go on reacting.", "rev-vdW-DF2": 0.0, "r²SCAN+rVV10": 0.0, "optB88-vdW": 0.0, "RPBE": 0.0}, {"member": "NiCl2", "note": "For this halide the functionals may err downhill. rev-vdW-DF2's enthalpy of NiCl2(g) → Ni(s) + Cl2(g) at 25 °C is 0.29 eV, 63% under CCSD(T)'s 0.78 (which uses the metal's measured sublimation), and optB88-vdW's is near it. So their growth, above all by the precursor alone, may be false or begin too cold. Any metal from the precursor by itself grows at this compound face's rates, though it would soon cover the face, so such growth may be false. In rev-vdW-DF2 NiCl2's dose is over 10,000 times its vapour pressure at 50 to 275 °C, so it would probably just condense there. The model doesn't let it, so any growth there may be false. Growth counts as self-limited at 400 to 650 °C in RPBE, though it's unlimited at a lower temperature. Only thresholds tell the two apart, so it may still rise in step with the dose. In rev-vdW-DF2 at 50 to 400 °C a dose converts or removes nearly all of the main solid in the one layer within reach, so with a deeper reach it might go on. Near or below the simulated amounts of Si*, DFT's layers rebuild the face or react, so their saturation is unsure, and a real face may go on reacting.", "rev-vdW-DF2": 0.0, "r²SCAN+rVV10": 0.0, "optB88-vdW": 0.0, "RPBE": 0.0}, {"member": "NiCp(NO)", "note": "As the precursor lands, a ligand already lets go of much of its hold on the metal, so its binding includes that, and its first barriers aren't those of the whole molecule. Whether a search finds such a form is partly chance, and can make similar precursors' binding differ by over 2 eV. The precursor's carbon has no sink in the model's main runs, so any that stays shuts the face, and limits the growth by assumption. A lack of deposition by the precursor alone, or a window's upper end, is therefore no sign that it's stable. In the other limit, if its carbon can also become graphite with no barrier, which may be too easy, the precursor alone first goes on depositing at 475 °C in rev-vdW-DF2. Only bare C atoms and chains become graphite, so any other fragments can jam the face, and delay that by over 100 K. Near or below the simulated amounts of Si*, DFT's layers rebuild the face or react, so their saturation is unsure, and a real face may go on reacting.", "rev-vdW-DF2": 0.0, "r²SCAN+rVV10": 0.0, "optB88-vdW": 0.0, "RPBE": 0.0}, {"member": "NiCp2", "note": "The precursor's carbon has no sink in the model's main runs, so any that stays shuts the face, and limits the growth by assumption. A lack of deposition by the precursor alone, or a window's upper end, is therefore no sign that it's stable. In the other limit, if its carbon can also become graphite with no barrier, which may be too easy, the precursor alone first goes on depositing at 450 °C in rev-vdW-DF2. Only bare C atoms and chains become graphite, so any other fragments can jam the face, and delay that by over 100 K. Near or below the simulated amounts of Si*, DFT's layers rebuild the face or react, so their saturation is unsure, and a real face may go on reacting.", "rev-vdW-DF2": 0.0, "r²SCAN+rVV10": 0.0, "optB88-vdW": 0.0, "RPBE": 0.0}], "agreement": {"margin": 25.0, "all methods but RPBE": {"on_each_member's_sign": {"agree": 0, "disagree": 0, "too_close_to_tell": 13}, "on_each_pair's_order": {"agree": 0, "disagree": 0, "too_close_to_tell": 78}}, "all methods": {"on_each_member's_sign": {"agree": 0, "disagree": 0, "too_close_to_tell": 13}, "on_each_pair's_order": {"agree": 0, "disagree": 0, "too_close_to_tell": 78}}, "r²SCAN+rVV10 against rev-vdW-DF2": {"on_each_member's_sign": {"agree": 0, "disagree": 0, "too_close_to_tell": 13}, "on_each_pair's_order": {"agree": 0, "disagree": 0, "too_close_to_tell": 78}, "mean_difference": 0.0, "mean_absolute_difference_as_percent_of_the_mean_size": null, "mean_absolute_difference_in_changes_between_members_as_percent_of_their_mean_size": null}, "optB88-vdW against rev-vdW-DF2": {"on_each_member's_sign": {"agree": 0, "disagree": 0, "too_close_to_tell": 13}, "on_each_pair's_order": {"agree": 0, "disagree": 0, "too_close_to_tell": 78}, "mean_difference": 0.0, "mean_absolute_difference_as_percent_of_the_mean_size": null, "mean_absolute_difference_in_changes_between_members_as_percent_of_their_mean_size": null}, "RPBE against rev-vdW-DF2": {"on_each_member's_sign": {"agree": 0, "disagree": 0, "too_close_to_tell": 13}, "on_each_pair's_order": {"agree": 0, "disagree": 0, "too_close_to_tell": 78}, "mean_difference": 0.0, "mean_absolute_difference_as_percent_of_the_mean_size": null, "mean_absolute_difference_in_changes_between_members_as_percent_of_their_mean_size": null}}}]}